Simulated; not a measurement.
{"formula": "LaC2AtO6", "space_group": "C2/c", "property": "effective masses", "method": {"name": "r²SCAN without spin–orbit coupling or phonons, as the bare bands' conductivity masses, averaged over each edge's carriers at 300 K", "program": "The DFT code and BoltzTraP2 26.3.1"}, "notes": ["A carrier's mass is the harmonic mean over directions.", "The distance to the next band is the least at one k-point, among the states within 0.1 eV of the edge.", "Spin–orbit coupling on its heavy atoms can change the masses markedly.", "Coordinates of k are in the reciprocal axes of the conventional cell.", "The remaining notes are on the crystal's structure and ground state.", "Nearly all the compounds of At from which the hull is built are copies of like elements' compounds, so a missing competing phase is likelier than usual.", "Spin–orbit coupling, left out unless a result names it, is strong in At. In our r²SCAN tests it raised four astatides' formation energies by 0.2 eV per At atom, lowered KAtF₄'s by as much, and narrowed the astatides' gaps by up to 0.9 eV.", "The gap in r²SCAN is typically 20 to 30% too narrow, by our tests.", "With spin–orbit coupling a gap in r²SCAN is usually too narrow, so it needn't be nearer the real one than the gap without."], "caution": "Some of these results are doubtful; see the notes after them.", "structure": {"cell": {"a": 9.696, "b": 9.48, "c": 7.992, "beta": 122.83}, "sites": [["La", "4e", 0, 0.075, 0.25], ["C", "8f", 0.2533, 0.141, 0.7748], ["At", "4e", 0, 0.603, 0.25], ["O", "8f", 0.1312, 0.0879, 0.6135], ["O", "8f", 0.1542, 0.2655, 0.2211], ["O", "8f", 0.2321, 0.4127, 0.0645]], "relaxed_in": "r²SCAN", "starting_structure": "a guess, made by putting other elements into another crystal's structure, with its cell estimated from like compounds, by learned potentials and a fit to DFT's volumes"}, "values": {"electron_mass_mₑ": 5.4, "electron_masses_by_direction_mₑ": {"at 6° from [101]": 2.9, "at 7° from [10−1]": 9.6, "along b": 9.8}, "electron_density_of_states_mass_mₑ": 7.2, "effective_density_of_conduction_states_at_300_K_per_cm3": 4.8e+20, "conduction_bottom_at": "near k = (0.24, 0.07, −0.29)", "distance_to_the_next_conduction_band_eV": 0.09, "hole_mass_mₑ": 4.5, "hole_masses_by_direction_mₑ": {"along b": 3.3, "at 2° from a": 3.3, "at 2° from the normal to the ab plane": 17}, "hole_density_of_states_mass_mₑ": 9.5, "effective_density_of_valence_states_at_300_K_per_cm3": 7.4e+20, "valence_top_at": "zone-boundary point k = (0.5, 0.5, 0)", "distance_to_the_next_valence_band_eV": 0.0}, "ground_state": {"method": "r²SCAN", "program": "dft", "energy_above_hull_meV_per_atom": 43, "magnetic_order": "none"}, "notes_on_the_results": {"on_the_method": {"known_error": "We have no test on bands as narrow as its electrons' and holes', whose masses depend strongly on the functional, and whose real carriers often hop as small polarons."}}, "run_times": {"this_property": ["r²SCAN single point with band energies, 5 runs (20 atoms, 32 k-points): from 6 s (bands at 54 k-points) to 59 s (bands at 320 k-points) on 16 vCPUs, summing to 2.9 min.", "r²SCAN single point with band energies (20 atoms, 32 k-points, bands at 1 k-point): 24 s on 4 vCPUs (Intel Xeon).", "BoltzTraP2, band interpolation and Boltzmann transport (20 atoms, 6 bands, 565 irreducible k-points): 4 s on 4 vCPUs (AMD EPYC).", "Together these used 49 vCPU-minutes."]}}